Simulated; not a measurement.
{"formula": "Ra2LuPoO6", "space_group": "Fm-3m", "property": "Bader charges", "method": {"name": "r²SCAN, with Bader's analysis of the density", "program": "our DFT code", "known_error": "In our tests on over 100 crystals, our DFT code's and VASP's mean charges of an element differed by 0.01 e in the median, and by about 0.3 e at most, in perchlorates, where our DFT code's match a calculation with all the electrons."}, "notes": ["A Bader charge is not an oxidation state: in a salt it's usually smaller, and in an alloy it also counts how the atoms share the space.", "Our own script averages the atoms' charges, and gives any maximum of the density on a bond between two like atoms of a non-metal or metalloid to those atoms.", "Electrons between the atoms, as in an electride, count as an atom's unless the density has a maximum there.", "The values leave out spin–orbit coupling.", "The remaining notes are on the crystal's structure and ground state.", "Nearly all the compounds of Po and Ra from which the hull is built are copies of like elements' compounds, so a missing competing phase is likelier than usual."], "structure": {"cell": {"a": 8.694}, "sites": [["Ra", "8c", 0.25, 0.25, 0.25], ["Lu", "4a", 0, 0, 0], ["Po", "4b", 0.5, 0.5, 0.5], ["O", "24e", 0.2518, 0, 0]], "relaxed_in": "r²SCAN", "starting_structure": "a guess, made by putting other elements into another crystal's structure, with its cell estimated from like compounds, by learned potentials and a fit to DFT's volumes"}, "values": {"mean_charges_e": {"Ra": 1.62, "Lu": 2.18, "Po": 2.59, "O": -1.34}, "mean_basin_volumes_Å3": {"Ra": 26.3, "Lu": 11.4, "Po": 13.4, "O": 14.5}}, "ground_state": {"method": "r²SCAN", "program": "our DFT code", "energy_above_hull_meV_per_atom": 0, "magnetic_order": "none"}, "notes_on_the_results": {"notes": ["The remaining notes are on the crystal's structure and ground state.", "The crystal's relaxation began in space group R-3 with 10 atoms in the primitive cell, and ended within 0.03 Å of the higher symmetry of space group Fm-3m."]}, "run_times": {"this_property": ["Our DFT code, r²SCAN single point with Bader charges (10 atoms, 8×8×8 k-mesh): 54 s on 4 vCPUs (Intel Xeon)."]}}